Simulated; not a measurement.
{"formula": "La2IrGe3", "space_group": "P6/mmm", "property": "plasma frequency and Fermi velocity", "method": {"name": "r²SCAN", "program": "The DFT code and BoltzTraP2 26.3.1", "known_error": "In our tests on 28 metals, its plasma frequencies missed the measured ones by 13% in the median and were mostly too high, most of all in the magnets Fe and FeSn, at 1.7 and 2.6 times the measured."}, "notes": ["BoltzTraP2 interpolated the bands from 2976 irreducible k-points. The sums over the Fermi surface are at 300 K, without spin–orbit coupling. The plasma frequency is Drude's, unscreened. All electrons are taken to have one mean free path λ, which isn't calculated. Correlations that make electrons heavier are left out."], "caution": "The crystal's structure or ground state is in some doubt; see the notes after the results.", "values": {"plasma_frequency_eV": 2.89, "rms_fermi_velocity_1e5_m_per_s": 3.93, "resistivity_times_mean_free_path_1e-16_ohm_m2": 24.8, "lowest_plasma_frequency_eV": 2.78, "highest_plasma_frequency_eV": 3.11, "resistivity_times_mean_free_path_along_best_axis_1e-16_ohm_m2": 21.2, "resistivity_times_mean_free_path_along_worst_axis_1e-16_ohm_m2": 27.1}, "structure": {"cell": {"a": 8.548, "c": 4.355}, "sites": [["La", "1a", 0, 0, 0], ["La", "3f", 0.5, 0, 0], ["Ir", "2d", "1/3", "2/3", 0.5], ["Ge", "6m", 0.1688, 0.3376, 0.5]], "relaxed_in": "r²SCAN", "starting_structure": "a guess, made by putting other elements into another crystal's structure, and relaxing or resizing it with learned potentials"}, "ground_state": {"method": "r²SCAN", "program": "dft", "energy_above_hull_meV_per_atom": 0, "magnetic_order": "none"}, "notes_on_the_results": {"notes": ["The plasma frequency is 2.78 eV in the ab plane and 3.11 along c, with a root mean square of 2.89. On their own k-mesh, these sums have 0.48 states per eV and atom at the Fermi level.", "The resistivity times λ is 27.1 × 10⁻¹⁶ Ω m² in the ab plane and 21.2 along c, with a harmonic mean of 24.8.", "The remaining notes are on the crystal's structure and ground state.", "Learned potentials relaxed some other structures of this formula and put them higher, and DFT didn't calculate them, so one may still be lower."]}, "run_times": {"this_property": ["r²SCAN single point with band energies (12 atoms, 225 k-points, bands at 42 k-points): 22 s on 4 vCPUs (AMD EPYC).", "r²SCAN single point with band energies, 11 runs (12 atoms, 225 k-points): from 10 s (bands at 80 k-points) to 77 s (bands at 1,488 k-points) on 16 vCPUs (AMD EPYC), summing to 6.3 min.", "BoltzTraP2, band interpolation and Boltzmann transport, 6 runs (12 atoms, 5 bands): from 3 s (80 irreducible k-points) to 84 s (2,976 irreducible k-points) on 4 vCPUs (AMD EPYC), summing to 1.9 min.", "Together these used 1.8 vCPU-hours."]}}